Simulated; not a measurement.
{"reaction": "RhH(CO)3 + Cl2 → RhHCl2(CO)3", "what": "Oxidative addition in the gas: the metal inserts into the Cl–Cl bond of Cl2.", "about": "One reaction of two uncharged molecules in the gas. The first is a precursor for atomic layer or chemical vapour deposition, a fragment of one or the product of its earlier exchanges, and the other a co-reactant, etchant, by-product or radical that it may meet. Such reactions run where doses overlap, and are only analogues of those on a surface. The reaction was listed by rule, so the same pair may react faster in another way, and its molecules may never have been made. Each is taken as a monomer, though some, such as BH3 and many of Al's, dimerise. Formulas show which atoms are joined, and no multiple bonds.", "method": {"program": "PySCF 2.15.1, in Gaussian basis sets with density fitting. Elements beyond Kr have scalar-relativistic core potentials, and lighter ones no relativity.", "search": "The learned potential OrbMol-v2 searched each molecule's shapes, conformers and spins. It sought the path from random guesses with the bonds half made, and by drawing the free molecules together, and followed each saddle down on both sides. Isomers of one complex are taken to interconvert freely.", "structures": "The lowest few forms of each molecule and the lowest path's saddles were relaxed in ωB97X-D3(BJ), in def2-TZVP with def2-SVP on C and H. So were that path's intermediates, and the reactants' complex and the deepest one where the potential binds them by over 34 kJ/mol, in one whole spin. That functional also gave the harmonic vibrations (by finite differences), the dipoles, the Mayer bond orders and the Hirshfeld charges, whose free atoms are spherical, spin-restricted Hartree–Fock ones.", "energies": "Single points on those structures in def2-TZVPD, with no counterpoise correction. ωB97M-V is the main method, and each molecule has the spin that is lowest in it. Open shells are unrestricted, and so is a singlet saddle, pair's complex or molecule with a partly filled d shell, where ωB97X-D3(BJ) finds that lower. Those states were tested for stability only in that functional, from which the others start. The d⁰ molecules of Cr, Ru and Os were tested too, unless a doubt says otherwise, but are taken as open shells only where all four functionals prefer that by 8 kJ/mol or more, since exact exchange favours it. Other singlet molecules are restricted and untested. r²SCAN has no exact exchange, and usually puts barriers too low. Spin–orbit coupling is left out, but for the levels of free O, OH and halogen atoms, which are from separate first-order PBE0 runs in our DFT code.", "CCSD(T)": "On restricted Hartree–Fock orbitals with a frozen core, in def2-TZVPP, plus MP2's change on going to def2-QZVPP. It isn't extrapolated to a complete basis. Transition metals' outer s and p shells, and the d shells of Ga to Br and In to I, are correlated in these valence bases with no counterpoise correction, which overbinds their saddles and complexes (by up to 26 kJ/mol, or 39%, in a few tests in MP2).", "thermal_terms": "Ideal gases at 1 bar, of rigid rotors with unscaled harmonic vibrations, each in one conformer. The entropy of modes under about 100 cm⁻¹ is damped by Grimme's formula. All the methods share these terms.", "rates": "Transition-state theory from the free reactants over each saddle, with Eckart's tunnelling. That is in series with their meeting, as hard spheres 5 Å across, and with the products' parting, by detailed balance with such a meeting (or for a single product, with its falling apart at kT/h). They're forward rates, in the limit of high pressure, with any complex in a steady state. An error of 10 kJ/mol changes one eightfold at 300 °C. The shared entropies' error can be tenfold too, and isn't in the spread."}, "known_errors": ["Against measurements on small molecules, ωB97M-V missed three of our five marks. Its reaction enthalpies are off by 7 kJ/mol on average (8%) in 27 cases with no transition metal, which passed, and by 20 (24%) in 14 with one, which missed. Its 16 rates of abstraction are off threefold on average, which passed. Its 12 other rates are off twentyfold, and their changes between like cases by 106%, which missed. The worst are its only two of transition metals: Ti(NMe2)4 with NH3 is ten million times too slow, for no known reason, and Fe(CO)4 with H2, which changes spin, 20,000 times too fast. Its 20 activation energies are off by 7 kJ/mol (42%), which missed. In that order CCSD(T), which lacks that Ti case, is off by 6%, 16%, elevenfold, eightfold and 21%. Four more cases have no calculated rate. Nearly all the rates are of silanes and germanes, and none is of Mo, W, Ru, Rh or Ir, nor of an exchange between centres, a silylation, an addition to an oxo or a transfer of O.", "In 47 random cases with a rate, most of them small, a separate search from other random starts gave one over ten times higher in 1 (2%), by 300,000 times, and over ten times lower in 2.", "DFT refines only the potential's lowest saddle for a stage, unless that fails. "], "molecules": {"RhH(CO)3": {"spin": "singlet", "charges_e": ["Rh +0.07"], "dipole_D": 0.82, "symmetry_number": 2}, "Cl2": {"spin": "singlet", "reacting_bonds": ["Cl–Cl 1.98 Å, order 1.10"], "charges_e": ["Cl -0.00"], "dipole_D": 0.0, "symmetry_number": 2}, "RhHCl2(CO)3": {"spin": "singlet", "reacting_bonds": ["Rh–Cl 2.34 Å, order 0.93"], "charges_e": ["Rh +0.30"], "dipole_D": 1.43, "symmetry_number": 2}}, "the_parted_bond_in_the_product": "Cl–Cl 4.67 Å, order 0.07", "reaction_enthalpy_at_298_K_kJ_mol": {"ωB97M-V": -216.6, "PW6B95-D3(BJ)": -198.0, "PBE0-D3(BJ)": -198.4, "r²SCAN-D4": -211.3, "CCSD(T)": -214.6, "range": "18.6 kJ/mol, 9% of their mean size", "signs": "agree"}, "of_which_zero_point_kJ_mol": 8.9, "reaction_entropy_at_298_K_J_mol_K": -153.4, "ωB97M-V_reaction_free_energy_at_1_bar_kJ_mol": {"100 °C": -158.9, "200 °C": -142.8, "300 °C": -126.8, "400 °C": -110.8}, "paths": [{"whole_spin": "singlet", "tries": 192, "path": "The lowest found. A lower one may exist.", "stages": [{"saddle_between": "the reactants' complex and the product, by descents in DFT", "imaginary_mode_cm-1": "1756i", "enthalpy_over_the_free_reactants_at_298_K_kJ_mol": {"ωB97M-V": 85.9, "PW6B95-D3(BJ)": 72.5, "PBE0-D3(BJ)": 67.0, "r²SCAN-D4": 35.5, "CCSD(T)": 78.9, "range": "50.4 kJ/mol, 74% of their mean size", "signs": "agree"}, "of_which_zero_point_kJ_mol": 0.2, "entropy_at_298_K_J_mol_K": -136.1, "parting": ["Cl–Cl 2.18 Å, order 0.78"], "forming": ["Rh–Cl 2.76 Å, order 0.32", "Rh–Cl 2.76 Å, order 0.32"], "charge_on_the_first_reactants_atoms_e": 0.07, "spin_on_them": 0.28, "structure_Å": "Rh 0.00 0.00 0.00; C -0.68 1.38 -1.29; O -1.07 2.15 -2.02; C 0.05 1.08 1.60; O 0.25 1.71 2.52; C 1.59 -0.54 -0.95; O 2.62 -0.78 -1.39; H 0.53 -1.08 1.01; Cl -2.58 -0.87 0.44; Cl -1.59 -1.90 -1.21"}]}], "rates": {"°C": [100, 200, 300, 400], "log10_rate_constant_cm3_per_molecule_and_s": {"ωB97M-V": [-24.5, -22.5, -21.0, -19.9], "PW6B95-D3(BJ)": [-22.7, -21.0, -19.8, -18.9], "PBE0-D3(BJ)": [-21.9, -20.4, -19.3, -18.4], "r²SCAN-D4": [-17.7, -17.0, -16.4, -16.0], "CCSD(T)": [-23.5, -21.7, -20.4, -19.4], "range": [6.8, 5.5, 4.6, 3.9]}, "ωB97M-V_log10_chance_per_collision": [-15.0, -13.0, -11.6, -10.5], "ωB97M-V_limited_at_300_°C_by": "a saddle", "ωB97M-V_tunnelling_factor_at_the_highest_saddle": [16.0, 4.3, 2.5, 1.9]}, "doubts": ["A single product has to lose its energy in collisions, so at a reactor's low pressure the rate can be far lower, or the product may fall apart in another way.", "Some of these results are doubtful; see the notes after them."], "notes_on_the_results": {"doubts": ["The singlet saddle mixes spins (⟨S²⟩ is 0.24 in ωB97M-V, for 0), so one determinant describes it poorly, and nothing was projected out.", "The product's values are for its lowest isomer, whose new ligands are 178° apart. The path may end in a higher isomer that has them side by side, and no way between the two was sought."]}, "run_times": ["search over shapes, conformers and spins, with the learned potential OrbMol-v2, 3 runs (2 to 10 atoms): 12 to 29 s each on 4 vCPUs (AMD EPYC, Intel Xeon).", "ωB97X-D3(BJ) relaxations and vibrations, and single points in four functionals, in PySCF (8 atoms): 1,799 s on 16 vCPUs (Intel Xeon).", "ωB97X-D3(BJ) relaxations and vibrations, and single points in four functionals, in PySCF (2 atoms): 15 s on 4 vCPUs (Intel Xeon).", "ωB97X-D3(BJ) relaxations and vibrations, and single points in four functionals, in PySCF (10 atoms): 4,459 s on 8 vCPUs (AMD EPYC).", "search for a reaction's path, with the learned potential OrbMol-v2, 2 runs (10 atoms): 261 to 500 s each on 16 vCPUs (AMD EPYC).", "ωB97X-D3(BJ) saddle search and vibrations, and single points in four functionals, in PySCF (10 atoms): 15,033 s on 8 vCPUs (AMD EPYC).", "CCSD(T) in a triple-zeta basis, and MP2 in that and a quadruple-zeta one, in PySCF, 3 runs (8 to 10 atoms): 935 to 3,831 s each on 16 vCPUs (AMD EPYC, Intel Xeon).", "CCSD(T) in a triple-zeta basis, and MP2 in that and a quadruple-zeta one, in PySCF (2 atoms): 20 s on 4 vCPUs (AMD EPYC)."]}